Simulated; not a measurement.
{"formula": "AlRhSe3", "space_group": "Pnma", "property": "orbital make-up of the electronic states", "method": {"name": "r²SCAN, with Löwdin's projections of the states", "program": "our DFT code", "known_error": "In our tests on 61 crystals, our DFT code and VASP agreed within 0.05 eV on a centre and 1 point on a share nine times in ten, but another choice of orbitals often changes a share by 10 to 60% of itself, and typically moves a centre by 0.1 eV, or by 0.3 for an early metal's d and 0.7 for a metal's p."}, "notes": ["Our DFT code projects the states on free atoms' orbitals, made orthogonal by Löwdin's method, and our own script averages over energy, so counts and shares are approximate.", "A shell's centre is the mean energy of the middle 80% of its filled states, over all its element's atoms, and its marks are the means around their 10% and 90% points. Its count includes its share of the bonds, so a formally empty shell has one too.", "Energies are from the valence-band top, and states are counted down to −12 eV, or −17 for Al 3p and Se 4p. A shell may have gaps between its marks, so its centre is a mean and needn't be a level. Weight in a distant band can pull a mark far out, and the centre too.", "The shares of the highest filled and the lowest empty state are means over any states that are degenerate with them. Those within 0.3 eV can differ, since a flatter band nearby can outweigh that state.", "The rest of the states lies in shells that aren't named, such as most elements' outer s, or in no orbital, as between the atoms. Most metals' empty p shells aren't projected on, so their neighbours' counts and shares take in part of that weight.", "These states are calculated without spin–orbit coupling, which would split Se 4p.", "The remaining notes are on the crystal's structure and ground state.", "The gap in r²SCAN is typically 20 to 30% too narrow, by our tests."], "structure": {"cell": {"a": 10.104, "b": 3.773, "c": 12.385}, "sites": [["Al", "4c", 0.2363, 0.25, 0.2066], ["Rh", "4c", 0.4062, 0.25, 0.8918], ["Se", "4c", 0.2624, 0.25, 0.396], ["Se", "4c", 0.4056, 0.25, 0.6839], ["Se", "4c", 0.4322, 0.25, 0.0925]], "relaxed_in": "r²SCAN", "starting_structure": "a guess, made by putting other elements into another crystal's structure, and relaxing or resizing it with learned potentials"}, "values": {"filled_shells": {"Al 3p": {"electrons_per_atom": 1.6, "centre_eV": null, "lower_mark_eV": null, "upper_mark_eV": -1.8}, "Rh 4d": {"electrons_per_atom": 8.0, "centre_eV": -2.14, "lower_mark_eV": -4.4, "upper_mark_eV": -0.6}, "Se 4p": {"electrons_per_atom": 4.4, "centre_eV": -2.9, "lower_mark_eV": -5.3, "upper_mark_eV": -0.6}}, "shares_within_0.3_eV_of_the_valence_band_top_percent": {"Se 4p": 60, "Rh 4d": 36, "Al 3p": 1, "the rest": 3}, "shares_within_0.3_eV_of_the_conduction_band_bottom_percent": {"Rh 4d": 44, "Se 4p": 37, "Al 3p": 7, "the rest": 12}, "shares_of_the_highest_filled_state_percent": {"Rh 4d": 53, "Se 4p": 42, "Al 3p": 1, "the rest": 4}, "shares_of_the_lowest_empty_state_percent": {"Rh 4d": 47, "Se 4p": 34, "Al 3p": 3, "the rest": 16}}, "ground_state": {"method": "r²SCAN", "program": "our DFT code", "energy_above_hull_meV_per_atom": 2, "magnetic_order": "none"}, "notes_on_the_results": {"notes": ["Part of Al 3p lies far down, among the s bands, which pull its lower mark down to −13.3 eV, and can pull its centre too, which comes out at −6.48 eV, so neither is given as a value."]}, "run_times": {"this_property": ["Our DFT code, r²SCAN single point with density of states (20 atoms, 63 k-points, 450-point k-mesh for the density of states): 52 s on 16 vCPUs (AMD EPYC)."]}}